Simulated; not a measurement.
{"formula": "Nb3Mn8In", "space_group": "Cm", "property": "plasma frequency and Fermi velocity", "method": {"name": "r²SCAN", "program": "The DFT code and BoltzTraP2 26.3.1", "known_error": "In our tests on 28 metals, its plasma frequencies missed the measured ones by 13% in the median and were mostly too high, most of all in the magnets Fe and FeSn, at 1.7 and 2.6 times the measured."}, "notes": ["BoltzTraP2 interpolated the bands from 430 irreducible k-points. The sums over the Fermi surface are at 300 K, without spin–orbit coupling. The plasma frequency is Drude's, unscreened. All electrons are taken to have one mean free path λ, which isn't calculated. Correlations that make electrons heavier are left out.", "These are the figures of the magnetic order that is given, and can change much with that order.", "The remaining notes are on the crystal's structure and ground state.", "A non-collinear magnetic order, of which none was calculated, may be lower.", "r²SCAN can give a metal moments that are too large, or that the real one lacks, and can choose the wrong order.", "r²SCAN's large moments on Mn made several metals' volumes over 5% too large in our tests."], "values": {"plasma_frequency_eV": 1.28, "rms_fermi_velocity_1e5_m_per_s": 1.05, "resistivity_times_mean_free_path_1e-16_ohm_m2": 34.7, "lowest_plasma_frequency_eV": 0.88, "highest_plasma_frequency_eV": 1.76, "resistivity_times_mean_free_path_along_best_axis_1e-16_ohm_m2": 20.3, "resistivity_times_mean_free_path_along_worst_axis_1e-16_ohm_m2": 63.5}, "structure": {"cell": {"a": 8.684, "b": 5.135, "c": 8.075, "beta": 90.47}, "sites": [["Nb", "2a", 0, 0, 0], ["Nb", "2a", 0.0036, 0, 0.6548], ["Nb", "2a", 0.3158, 0, 0.1417], ["Mn", "2a", 0.4902, 0, 0.8276], ["Mn", "2a", 0.6587, 0, 0.073], ["Mn", "2a", 0.6679, 0, 0.576], ["Mn", "2a", 0.8394, 0, 0.3153], ["Mn", "4b", 0.0768, 0.247, 0.3229], ["Mn", "4b", 0.2499, 0.2477, 0.8303], ["In", "2a", 0.3287, 0, 0.513]], "relaxed_in": "r²SCAN", "starting_structure": "a guess, made by putting other elements into another crystal's structure, and relaxing or resizing it with learned potentials"}, "ground_state": {"method": "r²SCAN", "program": "dft", "energy_above_hull_meV_per_atom": 14, "magnetic_order": "antiferromagnetic"}, "notes_on_the_results": {"notes": ["The plasma frequency is 1.76 eV along c, 1.03 along b and 0.88 along a, with a root mean square of 1.28. On their own k-mesh, these sums have 0.86 states per eV and atom at the Fermi level.", "The resistivity times λ is 20.3 × 10⁻¹⁶ Ω m² along c, 46.6 along b and 63.5 along a, with a harmonic mean of 34.7.", "The remaining notes are on the crystal's structure and ground state.", "The crystal's relaxation began in space group P3m1 with 12 atoms in the primitive cell, and didn't keep that symmetry."]}, "run_times": {"this_property": ["r²SCAN single point with band energies, 8 runs (24 atoms, 240 k-points, spin-polarised): from 2.8 min (bands at 160 k-points) to 5.3 min (bands at 168 k-points) on 16 vCPUs (Intel Xeon), summing to 32 min.", "BoltzTraP2, band interpolation and Boltzmann transport, 3 runs (24 atoms, 24 bands): from 5 s (430 irreducible k-points) to 6 s (168 irreducible k-points) on 4 vCPUs, summing to 17 s.", "Together these used 8.6 vCPU-hours."]}}